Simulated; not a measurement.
{"property": "binding of a point defect to a dislocation", "host": "Ta", "host_structure": "bcc", "dislocation": "1/2⟨111⟩ screw dislocation", "burgers_vector": "1/2⟨111⟩, 2.84 Å long", "line": "⟨111⟩", "defect": "Ta vacancy", "series": ["Substitutes for Ta, and its vacancy, at the 1/2⟨111⟩ screw dislocation in Ta, by defect", "Ta vacancy at the dislocations of Ta, by dislocation", "A vacancy at the 1/2⟨111⟩ screw dislocation in bcc elements, by host"], "definition": "The defect's energy in the perfect crystal less that at its best place found at the core, each over the same cell without it, so that a positive value means attraction. The defect is defined by the atoms added and removed, and may take any shape.", "cell": "A periodic cell of 405 atoms, 8.5 Å long along the line, has two straight dislocations of opposite sign. Each lies 20 Å from the nearest other, and the cell was strained to cancel its mean normal stresses across the line, which leaves shear stresses of up to 0.2 GPa. One dislocation takes the defect.", "method": "Plane-wave PAW DFT in our DFT code, at 0 K, with no vibrations or spin–orbit coupling. Every run has a cutoff of 330 eV (the middle of its fade, and below the program's default for many elements), with our DFT code's larger frozen core for Ta, and Gaussian smearing of 0.25 eV. PBEsol relaxed the structures, at its own lattice. The values in r²SCAN and RPBE are single points on those, scaled to each one's own volume. Each supercell's energy follows our DFT code's search for lower electronic states, magnetic ones included. The reference is a perfect supercell of 216 atoms with the same length along the line. Forces are under 0.02 eV/Å, with the atoms over 11 Å across the line from the defect held, on a 1×1×2 k-mesh that is shifted by a quarter step. Half-shifted meshes of 2×2×7 and 3×3×7 in the two cells, run from the same moments with no new search, change PBEsol's binding by -0.02 eV, which is added to each method's value. They also decide between places within 0.08 eV.", "search": "At the core the learned potential PET-MAD made 29 relaxations, from unlike sites and from random leaps. DFT relaxed 3 structures: the lowest of those and some sites picked for their strain or bonding. The perfect crystal was searched likewise, with 1 in DFT.", "known_errors": "This kind of calculation narrowly missed its check against measurements. r²SCAN gave 9 of 13 bindings within a factor of 1.5 (median error 18%), while H in Al, N in Fe, O in Ta and Ag in Al were 36 to 70% too weak. Differences between like cases had 13 of 16 signs right, but a median error of 53%, where 50% was allowed. That covers only the hosts Al, Fe, Ni, Cu, Ag, Ta and W. In a test with embedded-atom potentials, this cell bound a vacancy 1% more strongly in W and 7% more strongly in Fe than a cell over twice as wide. In 5 DFT repeats, a line at least half as long again changed the binding by 0.015 eV (3%) on average. In 11 random cases, a search twice as wide and from another seed changed none by over 0.03 eV (3%). On nine bindings in Al, Cu, Mo and W, eight of them in smaller cells, r²SCAN in VASP differed by 0.012 eV (2%) on average, and by at most 0.035 eV (9%). On 27 in Al, Nb and Ta it differed by 0.029 eV (4%) on average, and most for Fe, whose moments differed too: by 0.12 eV (14%) in Ta, and by 0.23 eV in Nb, where our DFT code found no binding. In 58 tests of r²SCAN, PBEsol and RPBE on small cells, these settings gave forces within 0.5% of those at 600 eV with the default cores.", "binding_energy_eV": {"PBEsol": 0.56, "r²SCAN": 0.53, "RPBE": 0.5}, "agreement": "All find attraction. They span 0.06 eV, or 11% of their mean size.", "by_place": {"about": "PBEsol's binding at each unlike place that it relaxed, on the relaxations' mesh, plus the finer meshes' change of the best place's binding. So the other rows can be 0.1 eV off.", "columns": ["x from the core's middle (Å)", "y", "the clean site's volume (% over the crystal's)", "nearest atoms", "binding (eV)"], "rows": [[2.5, 1.4, 0.6, "10 Ta at 2.60–3.12 Å from the defect's middle", 0.56], [-0.2, 1.4, 2.5, "10 Ta at 2.59–3.21 Å from the defect's middle", 0.51], [-9.6, -10.2, 0.1, "9 Ta at 2.68–3.32 Å from the defect's middle", 0.0, "between the dislocations"]]}, "structures_in_PBEsol": {"about": "Of the main states. Atoms are given in Å from the middle of the defect, with z along the line, and at the core y normal to {110}. The crystal's nearest neighbours are 2.84 Å apart.", "clean_core": {"atoms_unlike_the_crystal's_by_common_neighbour_analysis_in_2.84_ang_of_line": {"other": 3}}, "at_the_core": {"ang_from_the_core's_middle": 2.9, "clean_site's_Voronoi_volume_percent_over_the_crystal's": 0.6, "nearest_atoms": "10 Ta at 2.60–3.12 Å from the defect's middle", "ang_off_its_site": 0.0, "host_atoms_that_moved_over_0.3_bonds": 0, "moment_added_to_the_cell_muB": 0.0, "atoms": ["Ta 2.49 -0.03 0.75", "Ta 1.23 2.17 -0.76", "Ta -2.61 0.03 -0.36", "Ta -1.28 -2.28 0.38", "Ta -0.04 0.03 2.68", "Ta 0.00 -0.05 -2.70", "Ta -1.36 2.24 1.29", "Ta 1.25 -2.31 -1.30", "Ta 1.28 -2.37 1.56", "Ta -1.40 2.30 -1.57", "Ta 2.70 -0.05 -2.08", "Ta 1.32 2.36 2.08", "Ta -1.42 -2.43 -2.49", "Ta -2.82 -0.01 2.51", "Ta -2.75 -0.03 -3.19", "Ta -1.40 -2.36 3.21"]}, "in_the_perfect_crystal": {"nearest_atoms": "14 Ta at 2.70–3.36 Å from the defect's middle", "ang_off_its_site": 0.0, "host_atoms_that_moved_over_0.3_bonds": 0, "moment_added_to_the_cell_muB": 0.0, "atoms": ["Ta 1.28 2.20 -0.90", "Ta -1.28 -2.20 0.90", "Ta -1.28 2.20 0.90", "Ta 1.28 -2.21 -0.90", "Ta -2.55 0.00 -0.90", "Ta 2.55 0.00 0.90", "Ta 0.00 0.00 -2.74", "Ta 0.00 0.00 2.75", "Ta -1.36 -2.36 -1.94", "Ta 1.36 2.36 1.94", "Ta -1.36 2.37 -1.95", "Ta 1.36 -2.37 1.95", "Ta 2.73 0.00 -1.95", "Ta -2.73 0.00 1.95"]}}, "run_times": ["PBEsol relaxation of the host alone in the dipole's cell, with a search for lower electronic states, in our DFT code (405 atoms): 93 s on one H100.", "a search of a defect's sites and shapes, with the learned potential PET-MAD, 2 runs (216 to 405 atoms): 117 to 143 s each on 16 vCPUs (AMD EPYC).", "PBEsol relaxation of the defect in the dipole's cell, with a search for lower electronic states, in our DFT code, 3 runs (404 atoms): 81 to 88 s each on one H100.", "PBEsol single point of the host alone in the dipole's cell, on a finer mesh, in our DFT code (405 atoms): 29 s on one H200.", "PBEsol single point of the defect in the dipole's cell, on a finer mesh, in our DFT code, 2 runs (404 atoms): 31 to 35 s each on one H100.", "r²SCAN single point of the defect in the dipole's cell, with a search for lower electronic states, in our DFT code (404 atoms): 129 s on one H100.", "r²SCAN single point of the host alone in the dipole's cell, with a search for lower electronic states, in our DFT code (405 atoms): 117 s on one H200.", "RPBE single point of the defect in the dipole's cell, with a search for lower electronic states, in our DFT code (404 atoms): 70 s on one H100.", "RPBE single point of the host alone in the dipole's cell, with a search for lower electronic states, in our DFT code (405 atoms): 63 s on one H200.", "PBEsol relaxation of the host alone in the perfect supercell, with a search for lower electronic states, in our DFT code (216 atoms): 680 s on 16 vCPUs (AMD EPYC).", "PBEsol relaxation of the defect in the perfect supercell, with a search for lower electronic states, in our DFT code (215 atoms): 30 s on one H100.", "PBEsol single point of the host alone in the perfect supercell, on a finer mesh, in our DFT code (216 atoms): 20 s on one H200.", "PBEsol single point of the defect in the perfect supercell, on a finer mesh, in our DFT code (215 atoms): 24 s on one H100.", "r²SCAN single point of the defect in the perfect supercell, with a search for lower electronic states, in our DFT code (215 atoms): 61 s on one H100.", "r²SCAN single point of the host alone in the perfect supercell, with a search for lower electronic states, in our DFT code (216 atoms): 1,587 s on 16 vCPUs (AMD EPYC).", "RPBE single point of the defect in the perfect supercell, with a search for lower electronic states, in our DFT code (215 atoms): 32 s on one H100.", "RPBE single point of the host alone in the perfect supercell, with a search for lower electronic states, in our DFT code (216 atoms): 688 s on 16 vCPUs (AMD EPYC)."]}